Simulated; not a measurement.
{"film": "amorphous Ga–Zn oxide (Ga:Zn = 1:5)", "defect": "an added N₂ molecule", "series": "N₂ molecules in amorphous Ga–Zn oxide (Ga:Zn = 1:5), from site to site", "method": "Plane-wave PAW DFT in our DFT code, at the one k-point (¼, ¼, ¼) and at the film's own fixed lattice. r²SCAN found the structures, with the middle of a smooth cutoff at 330 eV in the searches and then at 540 eV. HSE06, DD-PBE0 and HISS are single points at those structures, at 510 eV. DD-PBE0 has 1/ε∞ = 0.288 of exact exchange, by the film's calculated ε∞, and HISS is a double range-separated hybrid. An even number of electrons was relaxed without spin, and then tested for a lower magnetic state in r²SCAN, but not in the hybrids. \"HSE06, relaxed\" is no single point, but has each structure converged again in HSE06. At each charge DFT relaxed starting structures about the site. Where a first round of those gave a form of the wanted sort, with an even number of electrons, a learned potential proposed more. The lowest form of that sort was taken, which needn't be the lowest in the cell. Where hops were searched, it then settled, step by step, into any lower minimum that it reaches with its charge kept, either over less than 0.2 eV or, if that minimum is no hop away, by a way no higher than its lowest hop. The film wasn't annealed about it. Only whole, neutral N₂ was searched. The first starts lay within about 3.5 Å of the chosen O, and were followed wherever they relaxed to. No dispersion correction was added, which would lower a molecule's energy in the film. Its turning and rattling are treated as harmonic vibrations, which is crude in a wide void. A hop moves the defect by over 1.5 Å, or changes which anions are bonded to each other. It keeps its charge all the way, and in r²SCAN has a barrier back of at least 0.15 eV. Ways on which the charge leaves for a band weren't aimed at, and don't count. A hop may only cross the void that it's in, and leaving that can take several times as much, so the lowest doesn't show how mobile it is. It starts beside its cell's widest void, so the barriers to leaving that are probably higher than those between narrower places. A hop's barrier is r²SCAN's highest saddle over the start, with no zero-point energy or correction for images. Where it has several, those within 0.1 eV of that one were tested too, and some lower ones, as where its prefactor is large. Its rate adds the waiting time over any of them that lengthens the wait by a quarter or more in some method. An untested one may still be the slowest. A rate is along that one way, and counts no time in any minimum but the start. A hop's end may fall further. A single hop may be undone, so these aren't the activation energies of diffusion. Climbing-image nudged elastic bands (NEBs) ran towards the likeliest neighbouring minima. A saddle was sought at each hump, and any that converged was relaxed down both sides, until saddles, or NEBs with no hump, joined the two ends, or a few rounds had run. The lowest hops found are given, with each sort of end in turn. Rates are from harmonic transition-state theory with quantum modes and no thermal expansion, times Skodje and Truhlar's tunnelling factor for a parabolic barrier. A prefactor is one saddle's rate divided by exp(−barrier/kT), so it includes the zero-point energy, which the barrier leaves out. Every method's rate has r²SCAN's prefactor, in which any other mode within 15 cm⁻¹ of zero counts as 15. The modes are the whole cell's, at the lower cutoff. Structures and charges are r²SCAN's. A way that was still unjoined after a few rounds of NEBs was dropped, unless those put it under every joined hop, in which case more were run. In, Ga and Zn count as bonded to O, F or N within 2.65, 2.35 and 2.5 Å, and to Cl within 0.35 more. Two anions are bonded within 2.1 Å, or 2.3 with Cl. A metal's count of O leaves out an added O₂. Its bond to O is broken or made if it passes that length by 0.15 Å on both sides.", "film's_making": "The film is modelled by 7 cubic, periodic and stoichiometric cells of 150 atoms, with no surface and no hydrogen of their own. A learned potential cooled each from a melt, at 30 K/ps from 1,900 to 700 K, at no pressure. Most compositions were cooled more slowly, but those like this one then tend to crystallise. 1 more of this film's cells was dropped for beginning to crystallise. r²SCAN relaxed the cells to zero pressure, though a cube keeps a shear stress of about 1 GPa, and aged them: it put a vacancy (neutral, and +2) or a proton at each O, or a hydride beside each metal atom, relaxed, undid that and relaxed again, and kept any form that was over 0.04 eV lower with no O–O or metal–metal bond. A wider search can still find lower ones. A sputtered or ALD film isn't made so, and its structure may differ.", "known_errors": "At 14 sites of seven such defects in two compositions, r²SCAN's search was repeated with about twice the starts and paths. Two, of F and Cl in an O's place, found lower starts and hadn't ended. Of the others' 14 lowest barriers, eight stayed within 0.05 eV, and six fell, by 3 to 23%, so a lower hop is often missed. Converged again in cells four times as large, in r²SCAN at the lower cutoff, 13 barriers moved by 0.06 eV (root mean square; 4% of their mean), and one of them by about 20%. Another, which moves 26 atoms, didn't converge there. At the same structures, 94 r²SCAN barriers, none of them O₂'s, differed in VASP by 0.05 eV (root mean square; 4% of their mean), and the oxide ion's by 9%. Against the RPA at the same structures, 131 barriers of F, Cl, N₂ and the oxide ion differed by 8% in r²SCAN, 4% in HSE06, 5% in DD-PBE0 and 14% in HISS (root mean squares, over their mean of 1.3 eV). These defects' prefactors weren't tested, and nor was the harmonic approximation.", "lab_check": "We know of no measured barrier or rate that is surely this defect's, so these values are unchecked.", "cell": {"atoms": "Ga12 Zn60 O78", "side_Å": 12.34, "film's_density_g/cm³": 5.27}, "site": "cell 5, site 83, an O that was chosen beside its cell's widest void", "charges": [{"charge": "0", "start": {"it_is": "an N₂ molecule", "bonds": ["N–N at 1.099 Å"], "its_anions": [{"atom": "N", "its_metals_(and_how_many_O_each_has)": "none", "Bader_charge_e": -0.04}, {"atom": "N", "its_metals_(and_how_many_O_each_has)": "none", "Bader_charge_e": -0.1}]}, "search": "12 relaxations at neighbouring places, 7 NEBs and 5 saddles, some of which may be the same", "hops": [{"hop": "N₂ moves to another place", "its_move_Å": 2.81, "saddles_on_the_way": 1, "film's_change": {"furthest_move": "N by 2.91 Å", "move_over_0.5_Å": "2 N and 1 O", "bonds_broken": "1 Zn–O", "bonds_made": "1 Zn–O"}, "saddle": {"its_unstable_mode_moves_most": "N", "bonds": ["N–N at 1.103 Å"], "its_anions": [{"atom": "N", "its_metals_(and_how_many_O_each_has)": "Zn at 2.31 Å (5 O), Zn at 2.49 Å (4 O)", "Bader_charge_e": -0.11}, {"atom": "N", "its_metals_(and_how_many_O_each_has)": "none", "Bader_charge_e": -0.05}], "atoms_within_3.5_Å_of_the_moving_N_xyz": "N 0.00 0.00 0.00; N 1.10 0.01 0.04; O -0.06 1.63 -1.92; O -0.16 1.59 1.95; Zn 0.20 2.53 -0.08; O -0.19 -2.66 0.42; Zn 1.01 -0.14 2.52; O 1.13 -1.73 -1.91; Zn 1.10 0.06 -2.59; Zn 1.81 -2.18 -0.03; Zn -0.69 -2.28 -1.55; Zn -1.48 -1.84 1.61; O -2.62 -0.28 1.33; Ga -1.98 1.21 2.11; O 2.22 -1.61 1.80; Zn -1.69 0.82 -2.81; O -0.53 -1.08 3.17; O 2.09 2.67 0.29", "imaginary_wavenumber_cm⁻¹": 78}, "end": {"it_is": "an N₂ molecule", "bonds": ["N–N at 1.101 Å"], "its_anions": [{"atom": "N", "its_metals_(and_how_many_O_each_has)": "Zn at 2.36 Å (4 O)", "Bader_charge_e": -0.11}, {"atom": "N", "its_metals_(and_how_many_O_each_has)": "none", "Bader_charge_e": -0.07}]}, "end_over_the_start_eV": {"r²SCAN": 0.72, "HSE06": 0.71, "DD-PBE0": 0.73, "HISS": 0.78, "HSE06, relaxed": 0.71}, "barrier_eV": {"r²SCAN": 0.9, "HSE06": 0.9, "DD-PBE0": 0.92, "HISS": 0.99, "HSE06, relaxed": 0.9}, "barrier's_range_across_methods": {"eV": 0.1, "percent_of_their_mean": 10}, "zero-point_change_eV": -0.02, "rates": {"100 °C": {"prefactor_THz": 6.4, "log10_of_the_rate_per_second": {"r²SCAN": 0.6, "HSE06": 0.6, "DD-PBE0": 0.4, "HISS": -0.6, "HSE06, relaxed": 0.7}, "range_in_decades": 1.3}, "250 °C": {"prefactor_THz": 5.8, "log10_of_the_rate_per_second": {"r²SCAN": 4.1, "HSE06": 4.0, "DD-PBE0": 3.9, "HISS": 3.2, "HSE06, relaxed": 4.1}, "range_in_decades": 0.9}, "400 °C": {"prefactor_THz": 5.6, "log10_of_the_rate_per_second": {"r²SCAN": 6.0, "HSE06": 6.0, "DD-PBE0": 5.9, "HISS": 5.3, "HSE06, relaxed": 6.0}, "range_in_decades": 0.7}}}], "barriers_of_the_other_hops_that_were_found,_in_r²SCAN_at_the_lower_cutoff_eV": [2.42, 3.23]}], "note_on_the_runs": "A run of rough relaxations has up to four, with the time of all and the steps of the longest.", "run_times": ["rough r²SCAN relaxations of a search, in our DFT code, 3 runs (152 atoms): 277 to 607 s each on 4 vCPUs (AMD EPYC).", "rough r²SCAN bands, with their saddles and descents, in our DFT code, 7 runs (152 atoms): 140 to 2,833 s each on 4 vCPUs (AMD EPYC, Intel Xeon).", "r²SCAN saddle search and single point, in our DFT code (152 atoms): 169 s on 8 vCPUs (AMD EPYC).", "single points in HSE06, DD-PBE0, HISS, with the search for lower states, in our DFT code, 2 runs (152 atoms): 35 to 36 s each on one H100.", "HSE06 saddle search and single point, in our DFT code (152 atoms): 29 s on one H100.", "r²SCAN relaxation and single point, in our DFT code (152 atoms): 223 s on 8 vCPUs (AMD EPYC).", "HSE06 relaxation and single point, in our DFT code (152 atoms): 22 s on one H100.", "the whole cell's rough r²SCAN force constants, by finite differences, in our DFT code, 2 runs (152 atoms): 169 to 184 s each on one H100."]}